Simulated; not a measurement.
{"title": "Cl dissolved in RhSi, between its sites and at its vacancies", "series": ["Cl in silicides, at vacancies", "Cl in silicides, between the sites", "Light impurities in RhSi, at Rh vacancies", "Light impurities in RhSi, at Si vacancies", "Light impurities in RhSi, between the sites"], "method": "Plane-wave PAW DFT in VASP 6.6.1, in a neutral periodic cell of the ideal crystal, of fixed size, with no spin–orbit coupling. The supercells have no spin, though PBEsol tested the guest's main structures for a moment. The learned potentials PET-OMat-S 1.0 and PET-MAD-S 1.6 proposed structures and shaped the optimiser's steps, and give none of the values. r²SCAN relaxed them with quicker settings: a coarse 2×2×2 k-mesh, a smearing of 0.2 eV, a cutoff of 400 eV, and softer PAW datasets, some with fewer semicore shells. Those also gave the guest's force constants, by central differences with the host held still. Its final energies are single points at 500 eV, with the recommended or harder datasets, on a 5×5×5 mesh in the coarse mesh's density (Harris's energy), extrapolated from a smearing of 0.1 eV to none. For those each structure was given any symmetry that it had within 0.1 Å, and stretched to those datasets' lattice, which was relaxed at 800 eV. r²SCAN+rVV10, PBEsol and RPBE gave single points at those structures on the coarse mesh, stretched to each one's own lattice (for r²SCAN+rVV10 only to first order, by the pressure), and take r²SCAN's correction for the mesh and its force constants. Each relaxed its own gases and elements.", "search": "Each potential relaxed the guest from starts all over the crystal and within 2.8 Å of each vacancy, and shook the lowest forms. Forms with a neighbour of another element in the vacancy, and the guest at that neighbour's site, were also sought. r²SCAN screened the unlike low ones by single points, and relaxed the likeliest. A lower form can be missed, and the guest meets no other defect or guest. Twenty random cases were searched again, harder and from another seed but with the same potentials. They gave no lower interstitial, and one trap that was 0.04 eV lower. ", "definitions": "A solution energy is that of putting one guest atom in the crystal, in the lowest form found, and is positive where that costs energy. It's static unless it has the zero-point energies, of the guest and the gas alone. At a vacancy the guest may take the empty site or lie beside it, and the removed atom joins its own pure element (face-centred cubic Rh; diamond-cubic Si), so those energies are lower in a crystal that is poor in that element, and the sites are not for one equilibrium. A binding energy is that gained when an interstitial guest meets a vacancy that is already there. A solubility is the guests per host atom in equilibrium with 1 bar of each named gas, for an ideal gas and guests that don't meet. Above about −2 it only says how far the guest's activity must fall for the solution to be dilute, and any compound that the guest forms with the host would cap it. Values at a temperature count the guest's own harmonic vibrations and its equivalent places, but not the host's vibrations, expansion, melting or changes of phase, which can be worth a decade or two. A relaxation volume is the defect's swelling of the crystal at a fixed shape: the rise in the cell's pressure times its volume, over the bulk modulus for an even scaling of the perfect crystal. A free crystal's can differ much where the crystal is anisotropic or its atoms shift under pressure, and a small one even in sign. The strain energy is roughly what the even swelling would release, and hasn't been taken off.", "known_errors": "We found no sound measurement for this sort of guest and host, so these values are unchecked. In tests, a still finer mesh moved solution and binding energies by up to 0.07 eV (6%) in eight cases, harder datasets at 600 eV by up to 0.04 eV (1%) in six, and a self-consistent density moved five solution energies by up to 0.03 eV (1%). Seventeen metals' vacancies were within 3% of a second program's. The fine mesh's own correction can be 0.6 eV (20 to 60%), so the other methods, which borrow it, aren't wholly independent. The cell's size wasn't tested. Relaxation volumes come from the coarse mesh, and were up to 12% off for five interstitials, and probably about 20% for copper's vacancy, though one doubtful test gave 50%.", "host": {"name": "RhSi", "structure": "MnP type", "space_group": "Pnma (62)", "r²SCAN lattice constants, Å": [5.548, 3.093, 6.38], "r²SCAN bulk modulus, under a uniform stretch with no relaxation, GPa": 228, "supercell": "96 sites, about 11 Å or more from their images", "formation energy, eV per atom": {"r²SCAN": -0.84, "r²SCAN+rVV10": -0.85, "PBEsol": -0.89, "RPBE": -0.8}, "r²SCAN mean Bader charges, e": {"Rh": -0.83, "Si": 0.83}}, "forms": {"as an interstitial": {"solution energy, eV": {"from Cl₂ gas": {"static": {"r²SCAN": 4.97, "r²SCAN+rVV10": 4.88, "PBEsol": 4.9, "RPBE": 5.11}, "with zero-point energies": {"r²SCAN": 5.01, "r²SCAN+rVV10": 4.91, "PBEsol": 4.94, "RPBE": 5.15}}, "from HCl, leaving H₂": {"static": {"r²SCAN": 5.95, "r²SCAN+rVV10": 5.85, "PBEsol": 5.84, "RPBE": 6.02}, "with zero-point energies": {"r²SCAN": 5.95, "r²SCAN+rVV10": 5.85, "PBEsol": 5.84, "RPBE": 6.03}}}, "agreement": "r²SCAN, r²SCAN+rVV10, PBEsol and RPBE put the static solution energy from Cl₂ gas from 4.88 to 5.11 eV, a spread of 5% of r²SCAN's value.", "log₁₀ of the solubility in this form": {"under Cl₂": {"100 °C": {"r²SCAN": -72.4, "r²SCAN+rVV10": -71.1, "PBEsol": -71.5, "RPBE": -74.3}, "400 °C": {"r²SCAN": -42.2, "r²SCAN+rVV10": -41.5, "PBEsol": -41.8, "RPBE": -43.3}, "800 °C": {"r²SCAN": -28.1, "r²SCAN+rVV10": -27.7, "PBEsol": -27.9, "RPBE": -28.9}}, "under HCl and H₂": {"100 °C": {"r²SCAN": -85.7, "r²SCAN+rVV10": -84.3, "PBEsol": -84.3, "RPBE": -86.8}, "400 °C": {"r²SCAN": -49.8, "r²SCAN+rVV10": -49.0, "PBEsol": -49.1, "RPBE": -50.4}, "800 °C": {"r²SCAN": -33.0, "r²SCAN+rVV10": -32.5, "PBEsol": -32.6, "RPBE": -33.4}}}, "r²SCAN's lowest form": {"form": "The guest is on a site of Si, 0.55 Å from its centre. An atom of Si (2.3 Å from the guest) lies off the sites, or shares one.", "guest's nearest atoms' distances, Å": {"Rh": [2.21, 2.27, 2.79, 2.79], "Si": [2.26, 2.79, 2.79]}, "guest's Bader charge, e": -0.62, "guest's Bader volume, Å³": 14.7, "quanta of the guest's vibrations, meV": [16, 38, 48], "relaxation volume, Å³": 20.9, "strain energy of the fixed cell, eV": 0.24, "atoms around the guest (x y z from it, Å)": "Rh 1.74 0.00 -1.37; Si -0.09 0.00 2.26; Rh -1.20 0.00 -1.92; Si -2.27 1.61 -0.17; Si -2.27 -1.61 -0.17; Rh 1.53 1.72 1.58; Rh 1.53 -1.72 1.58; Rh -1.27 1.91 2.16; Rh -1.27 -1.91 2.16; Si -0.17 3.18 0.50; Si -0.17 -3.18 0.50; Si 0.55 1.60 -2.80; Si 0.55 -1.60 -2.80"}, "other low forms": [{"static energy over that form, eV": {"r²SCAN": 0.04, "r²SCAN+rVV10": 0.05, "PBEsol": 0.29, "RPBE": 0.15}, "in r²SCAN": {"form": "The guest is on a site of Si, 0.48 Å from its centre. An atom of Si (2.7 Å from the guest) lies off the sites, or shares one.", "guest's nearest atoms' distances, Å": {"Rh": [2.26, 2.37, 2.37, 2.7, 2.83, 2.83], "Si": [2.73]}, "guest's Bader charge, e": -0.44, "guest's Bader volume, Å³": 14.6, "quanta of the guest's vibrations, meV": [27, 36, 42], "relaxation volume, Å³": 20.6, "strain energy of the fixed cell, eV": 0.23, "atoms around the guest (x y z from it, Å)": "Rh 1.35 0.00 -1.81; Rh 1.26 1.77 0.95; Rh 1.26 -1.77 0.95; Rh -1.56 0.00 -2.20; Si -2.70 0.00 0.37; Rh -1.61 1.72 1.57; Rh -1.61 -1.72 1.57; Si -0.47 3.20 -0.03; Si -0.47 -3.20 -0.03; Si -2.53 1.84 -0.90; Si -2.53 -1.84 -0.90; Si 2.28 0.00 2.39"}}]}, "at the Rh vacancy": {"lone vacancy's formation energy, eV": {"r²SCAN": 2.95, "r²SCAN+rVV10": 3.01, "PBEsol": 2.87, "RPBE": 2.73}, "solution energy, with the making of the vacancy, eV": {"from Cl₂ gas": {"static": {"r²SCAN": 4.14, "r²SCAN+rVV10": 4.05, "PBEsol": 3.97, "RPBE": 4.24}, "with zero-point energies": {"r²SCAN": 4.18, "r²SCAN+rVV10": 4.08, "PBEsol": 4.01, "RPBE": 4.27}}, "from HCl, leaving H₂": {"static": {"r²SCAN": 5.12, "r²SCAN+rVV10": 5.01, "PBEsol": 4.91, "RPBE": 5.15}, "with zero-point energies": {"r²SCAN": 5.12, "r²SCAN+rVV10": 5.02, "PBEsol": 4.91, "RPBE": 5.15}}}, "binding energy, eV": {"static": {"r²SCAN": 3.78, "r²SCAN+rVV10": 3.84, "PBEsol": 3.8, "RPBE": 3.61}, "with zero-point energies": {"r²SCAN": 3.78, "r²SCAN+rVV10": 3.84, "PBEsol": 3.8, "RPBE": 3.61}}, "agreement": "r²SCAN, r²SCAN+rVV10, PBEsol and RPBE put the static binding energy from 3.61 to 3.84 eV, a spread of 6% of r²SCAN's value.", "log₁₀ of the vacancies per host atom that would trap half of the guests": {"100 °C": {"r²SCAN": -51.2, "r²SCAN+rVV10": -52.0, "PBEsol": -51.5, "RPBE": -48.9}, "400 °C": {"r²SCAN": -28.4, "r²SCAN+rVV10": -28.8, "PBEsol": -28.6, "RPBE": -27.1}, "800 °C": {"r²SCAN": -17.8, "r²SCAN+rVV10": -18.1, "PBEsol": -18.0, "RPBE": -17.0}}, "in r²SCAN": {"form": "The guest lies 0.76 Å from the nearest site, which is one of Rh. Site with no atom of its own within 0.7 Å: Rh (0.8 Å from the guest).", "guest's nearest atoms' distances, Å": {"Si": [2.24, 2.24, 2.66, 2.8], "Rh": [2.34]}, "guest's Bader charge, e": -0.84, "guest's Bader volume, Å³": 17.0, "quanta of the guest's vibrations, meV": [32, 33, 38], "relaxation volume, Å³": 10.6, "strain energy of the fixed cell, eV": 0.06, "atoms around the guest (x y z from it, Å)": "Si -0.55 1.88 1.09; Si -0.55 -1.88 1.09; Rh -2.34 0.00 -0.07; Si 1.77 0.00 1.99; Si -1.38 0.00 -2.44; Si 2.21 -1.54 -1.47; Si 2.21 1.54 -1.47; Rh 3.27 0.00 0.08; Rh 0.51 -3.20 -0.59; Rh 0.51 3.20 -0.59"}}, "at the Si vacancy": {"lone vacancy's formation energy, eV": {"r²SCAN": 3.05, "r²SCAN+rVV10": 3.2, "PBEsol": 3.27, "RPBE": 2.77}, "solution energy, with the making of the vacancy, eV": {"from Cl₂ gas": {"static": {"r²SCAN": 2.93, "r²SCAN+rVV10": 2.83, "PBEsol": 3.13, "RPBE": 3.3}, "with zero-point energies": {"r²SCAN": 2.95, "r²SCAN+rVV10": 2.86, "PBEsol": 3.16, "RPBE": 3.32}}, "from HCl, leaving H₂": {"static": {"r²SCAN": 3.9, "r²SCAN+rVV10": 3.8, "PBEsol": 4.07, "RPBE": 4.2}, "with zero-point energies": {"r²SCAN": 3.89, "r²SCAN+rVV10": 3.79, "PBEsol": 4.06, "RPBE": 4.2}}}, "binding energy, eV": {"static": {"r²SCAN": 5.1, "r²SCAN+rVV10": 5.25, "PBEsol": 5.05, "RPBE": 4.59}, "with zero-point energies": {"r²SCAN": 5.1, "r²SCAN+rVV10": 5.26, "PBEsol": 5.05, "RPBE": 4.6}}, "agreement": "r²SCAN, r²SCAN+rVV10, PBEsol and RPBE put the static binding energy from 4.59 to 5.25 eV, a spread of 13% of r²SCAN's value.", "log₁₀ of the vacancies per host atom that would trap half of the guests": {"100 °C": {"r²SCAN": -69.2, "r²SCAN+rVV10": -71.3, "PBEsol": -68.6, "RPBE": -62.4}, "400 °C": {"r²SCAN": -38.5, "r²SCAN+rVV10": -39.6, "PBEsol": -38.2, "RPBE": -34.8}, "800 °C": {"r²SCAN": -24.2, "r²SCAN+rVV10": -24.9, "PBEsol": -24.1, "RPBE": -21.9}}, "in r²SCAN": {"form": "The guest is on a site of Si, 0.15 Å from its centre.", "guest's nearest atoms' distances, Å": {"Rh": [2.42, 2.53, 2.53, 2.59, 2.59, 2.64], "Si": [2.87, 2.87]}, "guest's Bader charge, e": -0.48, "guest's Bader volume, Å³": 15.1, "quanta of the guest's vibrations, meV": [25, 28, 31], "relaxation volume, Å³": 5.8, "strain energy of the fixed cell, eV": 0.02, "atoms around the guest (x y z from it, Å)": "Rh 1.66 0.00 -1.76; Rh 1.61 1.73 0.93; Rh 1.61 -1.73 0.93; Rh -1.21 1.69 1.54; Rh -1.21 -1.69 1.54; Rh -1.18 0.00 -2.36; Si -2.26 -1.59 -0.79; Si -2.26 1.59 -0.79; Si -0.15 -3.17 -0.06; Si -0.15 3.17 -0.06"}}}, "run_times": ["a perfect crystal, relaxed in r²SCAN in VASP, 4 runs (1 to 8 atoms): 74 to 798 s each on 32 vCPUs (AMD EPYC, Intel Xeon).", "a perfect crystal, relaxed in PBEsol in VASP, 3 runs (1 to 8 atoms): 35 to 871 s each on 32 vCPUs (AMD EPYC).", "a perfect crystal, relaxed in RPBE in VASP, 3 runs (1 to 8 atoms): 33 to 581 s each on 32 vCPUs (AMD EPYC, Intel Xeon).", "a perfect crystal, relaxed in r²SCAN+rVV10 in VASP, 3 runs (1 to 8 atoms): 77 to 952 s each on 32 vCPUs (AMD EPYC).", "a reference gas, relaxed in r²SCAN in VASP, with its vibrations, 3 runs (2 atoms): 197 to 272 s each on 16 vCPUs (AMD EPYC).", "a reference gas, relaxed in PBEsol in VASP, with its vibrations, 3 runs (2 atoms): 118 to 195 s each on 16 vCPUs (AMD EPYC).", "a reference gas, relaxed in RPBE in VASP, with its vibrations, 3 runs (2 atoms): 90 to 118 s each on 16 vCPUs (AMD EPYC).", "a reference gas, relaxed in r²SCAN+rVV10 in VASP, with its vibrations, 3 runs (2 atoms): 550 to 918 s each on 16 vCPUs (AMD EPYC).", "single points in r²SCAN and r²SCAN+rVV10 in VASP, with Bader charges by critic2, and r²SCAN's levels on the fine mesh, 12 runs (95 to 97 atoms): 2,313 to 6,056 s each on 32 vCPUs (AMD EPYC, Intel Xeon).", "a PBEsol single point in VASP, on the coarse mesh, 12 runs (95 to 97 atoms): 357 to 753 s each on 16 vCPUs (AMD EPYC, Intel Xeon).", "a RPBE single point in VASP, on the coarse mesh, 12 runs (95 to 97 atoms): 444 to 866 s each on 16 vCPUs (AMD EPYC, Intel Xeon).", "a search for forms and paths with the learned potential PET-OMat-S 1.0, which only proposes structures (97 atoms): 824 s on 8 vCPUs (Intel Xeon).", "a search for forms and paths with the learned potential PET-MAD-S 1.6, which only proposes structures (97 atoms): 1,183 s on 8 vCPUs (Intel Xeon).", "the choice of the next runs, with any further paths from the learned potential PET-OMat-S 1.0, 14 runs: 2 to 149 s each on 4 vCPUs (AMD EPYC, Intel Xeon).", "a r²SCAN single point in VASP, to screen a proposed structure, 100 runs (95 to 97 atoms): 294 to 772 s each on 16 vCPUs (AMD EPYC, Intel Xeon).", "a r²SCAN relaxation in VASP, with the guest's force constants, 8 runs (96 to 97 atoms): 1,031 to 2,844 s each on 32 vCPUs (AMD EPYC, Intel Xeon).", "a r²SCAN search for a saddle in VASP, with the guest's force constants and a descent to its ends, 10 runs (97 atoms): 804 to 5,323 s each on 32 vCPUs (AMD EPYC, Intel Xeon).", "a r²SCAN search for a saddle in VASP, from an elastic band, with the guest's force constants and a descent to its ends, 2 runs (97 atoms): 4,598 to 6,100 s each on 32 vCPUs (AMD EPYC).", "PBEsol single points in VASP, with and without spin, 4 runs (96 to 97 atoms): 771 to 1,154 s each on 16 vCPUs (AMD EPYC, Intel Xeon).", "a search for single sites' forms with the learned potential PET-MAD-S 1.6, which only proposes structures, 2 runs (95 atoms): 319 to 357 s each on 4 vCPUs (AMD EPYC).", "a search for single sites' forms with the learned potential PET-OMat-S 1.0, which only proposes structures, 2 runs (95 atoms): 219 to 347 s each on 4 vCPUs (AMD EPYC).", "a r²SCAN relaxation in VASP, 2 runs (95 atoms): 449 to 1,461 s each on 32 vCPUs (AMD EPYC, Intel Xeon).", "a search for the guest's forms at a vacancy with the learned potential PET-OMat-S 1.0, which only proposes structures, 4 runs (96 atoms): 137 to 268 s each on 8 vCPUs (AMD EPYC).", "a search for the guest's forms at a vacancy with the learned potential PET-MAD-S 1.6, which only proposes structures, 2 runs (96 atoms): 170 to 192 s each on 8 vCPUs (AMD EPYC, Intel Xeon)."]}